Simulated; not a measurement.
{"formula": "Ti3TaMo8", "space_group": "Immm", "property": "orbital make-up of the electronic states", "method": {"name": "r²SCAN, with Löwdin's projections of the states", "program": "our DFT code", "known_error": "In our tests on 61 crystals, our DFT code and VASP agreed within 0.05 eV on a centre and 1 point on a share nine times in ten, but another choice of orbitals often changes a share by 10 to 60% of itself, and typically moves a centre by 0.1 eV, or by 0.3 for an early metal's d and 0.7 for a metal's p."}, "notes": ["Our DFT code projects the states on free atoms' orbitals, made orthogonal by Löwdin's method, and our own script averages over energy, so counts and shares are approximate.", "A shell's centre is the mean energy of the middle 80% of its filled states, over all its element's atoms, and its marks are the means around their 10% and 90% points. Its count includes its share of the bonds, so a formally empty shell has one too.", "Energies are from the Fermi level, and states are counted down to −17 eV. A shell may have gaps between its marks, so its centre is a mean and needn't be a level. Weight in a distant band can pull a mark far out, and the centre too.", "Densities of states are of both spins, and are converged to about 5%, except beside narrow peaks and in dips. Those at the Fermi level are averaged over about 0.1 eV, so beside a steep edge they take in its tail.", "The rest of the states lies in shells that aren't named, such as most elements' outer s, or in no orbital, as between the atoms. Most metals' empty p shells aren't projected on, so their neighbours' counts and shares take in part of that weight.", "These states are calculated without spin–orbit coupling, which would split Ta 5d."], "structure": {"cell": {"a": 4.451, "b": 8.897, "c": 9.61}, "sites": [["Ti", "2a", 0, 0, 0], ["Ti", "4h", 0, 0.2516, 0.5], ["Ta", "2d", 0.5, 0, 0.5], ["Mo", "4i", 0, 0, 0.3269], ["Mo", "4j", 0.5, 0, 0.1721], ["Mo", "8l", 0, 0.2501, 0.1736]], "relaxed_in": "r²SCAN", "starting_structure": "a guess, made by putting other elements into another crystal's structure, and relaxing or resizing it with learned potentials"}, "values": {"filled_shells": {"Ti 3d": {"electrons_per_atom": 2.8, "centre_eV": -1.55, "lower_mark_eV": -3.5, "upper_mark_eV": -0.3}, "Ta 5d": {"electrons_per_atom": 3.9, "centre_eV": -2.23, "lower_mark_eV": -3.9, "upper_mark_eV": -0.6}, "Mo 4d": {"electrons_per_atom": 5.3, "centre_eV": -2.16, "lower_mark_eV": -3.9, "upper_mark_eV": -0.6}}, "states_at_the_fermi_level_per_eV_per_atom": 0.63, "mean_states_per_eV_per_atom_in_ranges_from_the_fermi_level": {"−1.5 to 0 eV": 1.21, "−0.3 to 0 eV": 0.78, "0 to 0.3 eV": 0.55, "0 to 1.5 eV": 0.52}, "shares_at_the_fermi_level_percent": {"Mo 4d": 45, "Ti 3d": 29, "Ta 5d": 7, "the rest": 19}, "states_at_the_fermi_level_per_eV_per_atom_of_its_element": {"Ti 3d": 0.74, "Ta 5d": 0.5, "Mo 4d": 0.43}}, "ground_state": {"method": "r²SCAN", "program": "our DFT code", "energy_above_hull_meV_per_atom": 1, "magnetic_order": "none"}, "notes_on_the_results": {"notes": ["Within 1.5 eV of the Fermi level the density of states, per eV and atom and averaged over about 0.1 eV, is highest (1.58) at −0.55 eV. Within 1.5 eV of the Fermi level it is lowest (0.42) at +0.65 eV."]}, "run_times": {"this_property": ["Our DFT code, r²SCAN single point with density of states (12 atoms, 9×9×9 k-mesh, 16×16×16 k-mesh for the density of states): 75 s on 16 vCPUs (AMD EPYC)."]}}